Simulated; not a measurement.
{"formula": "Mn3AlB4", "space_group": "Pmmm", "property": "phonon spectrum", "method": {"name": "harmonic phonons by finite displacements in r²SCAN", "program": "The DFT code for the forces and phonopy 4.13 for the interpolation, with our own scripts for the force constants and sums", "known_error": "In our tests on crystals that r²SCAN makes magnetic metals, the highest optical frequency at Γ, without any longitudinal shift, was typically 4% from the measured one and at worst 19% (12 crystals), but it gave a stable ferromagnet (hcp Co) a large imaginary mode in two programs."}, "notes": ["The force constants are from frozen waves at 15 distinct wavevectors, on a superlattice that is at least 11 Å across.", "The electrons are smeared by 0.15 eV, which weakens any anomaly that comes from the Fermi surface.", "The sums over the modes are given whether or not the crystal survives to each temperature, and leave out anharmonicity, thermal expansion, the electrons' part and the spins' part.", "The k-points can move a metal's low modes far: in our tests a denser mesh raised one by half in one metal, and made a large imaginary one real in another.", "An instability that the Fermi surface causes between the calculated wavevectors could be missed, as could a weak one to a uniform strain.", "The Debye temperature is that of a Debye spectrum with the same mean frequency, and can lie far from the usual one, which rests on the sound waves.", "The dispersion's lines are in the reciprocal axes of the conventional cell, and run from Γ up to the wave that doubles the primitive cell. A point with * is interpolated, which is least sure for the lowest branches, and can make a real mode imaginary.", "Wavevectors q are in the reciprocal axes of the conventional cell.", "The remaining notes are on the crystal's structure and ground state.", "r²SCAN can give a metal moments that are too large, or that the real one lacks, and can choose the wrong order."], "values": {"has_imaginary_modes": false, "highest_frequency_cm-1": 887, "optical_frequencies_at_gamma_cm-1": [173, 182, 184, 210, 237, 266, 271, 277, 358, 433, 469, 489, 496, 497, 523, 539, 559, 728, 840, 864, 882], "frequencies_at_zone_boundary_cm-1": {"q = (0, 0, 1/2)": [93, 100, 113, 127, 131, 193, 203, 232, 267, 274, 283, 356, 432, 453, 469, 487, 497, 523, 545, 581, 725, 848, 861, 882], "q = (1/2, 0, 1/2)": [169, 192, 217, 224, 226, 234, 250, 256, 269, 278, 330, 357, 418, 447, 473, 474, 547, 557, 560, 586, 702, 848, 863, 871], "q = (0, 1/2, 0)": [172, 183, 206, 222, 241, 241, 247, 254, 263, 274, 330, 358, 477, 502, 505, 507, 528, 533, 548, 723, 780, 789, 840, 879], "q = (1/2, 0, 0)": [177, 189, 203, 228, 239, 241, 257, 263, 263, 294, 325, 326, 420, 474, 482, 486, 540, 559, 565, 566, 706, 844, 863, 872], "q = (0, 1/2, 1/2)": [179, 182, 213, 227, 228, 231, 239, 247, 275, 294, 324, 341, 499, 500, 506, 507, 528, 531, 535, 721, 776, 790, 836, 885], "q = (1/2, 1/2, 1/2)": [193, 227, 234, 237, 237, 241, 249, 261, 266, 304, 311, 345, 500, 511, 530, 530, 531, 537, 548, 710, 777, 783, 832, 873], "q = (1/2, 1/2, 0)": [200, 214, 221, 235, 241, 249, 254, 267, 271, 309, 309, 352, 483, 515, 529, 530, 531, 539, 557, 710, 777, 784, 831, 875]}, "dispersion_cm-1": {"(ζ, 0, 0)": {"ζ = 0": [0, 0, 0, 173, 182, 184, 210, 237, 266, 271, 277, 358, 433, 469, 489, 496, 497, 523, 539, 559, 728, 840, 864, 882], "ζ = 1/8*": [72, 72, 80, 182, 185, 195, 212, 231, 271, 276, 283, 355, 430, 471, 493, 498, 499, 523, 545, 565, 724, 841, 865, 878], "ζ = 1/4": [134, 136, 168, 180, 213, 216, 219, 231, 272, 273, 307, 348, 424, 473, 489, 498, 514, 530, 556, 573, 716, 843, 868, 870], "ζ = 3/8*": [175, 178, 184, 224, 230, 233, 243, 259, 265, 270, 323, 335, 420, 474, 484, 491, 532, 547, 563, 572, 709, 844, 865, 871], "ζ = 1/2": [177, 189, 203, 228, 239, 241, 257, 263, 263, 294, 325, 326, 420, 474, 482, 486, 540, 559, 565, 566, 706, 844, 863, 872]}, "(0, ζ, 0)": {"ζ = 0": [0, 0, 0, 173, 182, 184, 210, 237, 266, 271, 277, 358, 433, 469, 489, 496, 497, 523, 539, 559, 728, 840, 864, 882], "ζ = 1/8*": [74, 80, 115, 184, 185, 196, 197, 250, 265, 273, 288, 357, 453, 486, 489, 499, 507, 520, 538, 567, 719, 833, 867, 880], "ζ = 1/4*": [137, 149, 170, 190, 207, 211, 214, 262, 265, 277, 308, 355, 478, 489, 493, 500, 515, 536, 559, 609, 713, 817, 869, 879], "ζ = 3/8*": [170, 175, 195, 206, 227, 233, 245, 255, 271, 272, 324, 356, 480, 499, 502, 505, 511, 534, 568, 682, 751, 796, 858, 879], "ζ = 1/2": [172, 183, 206, 222, 241, 241, 247, 254, 263, 274, 330, 358, 477, 502, 505, 507, 528, 533, 548, 723, 780, 789, 840, 879]}, "(0, 0, ζ)": {"ζ = 0": [0, 0, 0, 173, 182, 184, 210, 237, 266, 271, 277, 358, 433, 469, 489, 496, 497, 523, 539, 559, 728, 840, 864, 882], "ζ = 1/8*": [27, 29, 42, 162, 176, 189, 215, 232, 266, 273, 277, 357, 433, 469, 488, 489, 497, 523, 540, 564, 727, 841, 864, 882], "ζ = 1/4*": [53, 58, 82, 146, 160, 197, 219, 224, 267, 276, 278, 357, 433, 469, 473, 488, 497, 523, 542, 572, 726, 844, 863, 882], "ζ = 3/8*": [77, 84, 115, 127, 140, 202, 203, 230, 267, 274, 282, 357, 432, 458, 469, 487, 497, 523, 544, 579, 726, 847, 862, 882], "ζ = 1/2": [93, 100, 113, 127, 131, 193, 203, 232, 267, 274, 283, 356, 432, 453, 469, 487, 497, 523, 545, 581, 725, 848, 861, 882]}}, "density_of_states": {"bin_width_cm-1": 50, "percent_of_modes": [0, 1, 2, 8, 18, 12, 6, 2, 1, 9, 16, 5, 1, 1, 4, 2, 4, 7]}, "mean_frequency_cm-1": 433, "mean_frequency_by_element_cm-1": {"Mn": 238, "Al": 299, "B": 612}, "debye_temperature_of_the_mean_frequency_K": 830, "widest_gap_cm-1": 60, "branch_groups": [{"branches": 12, "range_cm-1": [0, 358], "kinetic_energy_percent": {"Mn": 72, "Al": 24}}, {"branches": 12, "range_cm-1": [418, 887], "kinetic_energy_percent": {"B": 96}}], "zero_point_energy_meV_per_atom": 80.5, "vibrational_free_energy_meV_per_atom": {"50 K": 80, "100 K": 80, "200 K": 74, "298 K": 62, "600 K": -7, "1000 K": -153}, "vibrational_entropy_J_per_K_mol_atoms": {"50 K": 0.3, "100 K": 2.3, "200 K": 8.6, "298 K": 14.7, "600 K": 28.8, "1000 K": 40.7}, "isochoric_heat_capacity_J_per_K_mol_atoms": {"50 K": 1.0, "100 K": 5.5, "200 K": 13.0, "298 K": 17.4, "600 K": 22.4, "1000 K": 24.0}, "isochoric_specific_heat_at_298_K_J_per_g_K": 0.592, "mean_on_site_force_constant_N_per_m": {"Mn": 202, "Al": 152, "B": 257}, "rms_displacement_along_one_axis_at_298_K_Å": {"Mn": 0.058, "Al": 0.067, "B": 0.063}, "rms_displacement_along_one_axis_at_0_K_Å": {"Mn": 0.038, "Al": 0.048, "B": 0.053}, "rms_displacement_by_axis_at_298_K_Å": {"Mn": {"a": 0.059, "b": 0.057, "c": 0.058}, "Al": {"a": 0.072, "b": 0.071, "c": 0.056}, "B": {"a": 0.069, "b": 0.057, "c": 0.062}}}, "structure": {"cell": {"a": 2.95, "b": 2.976, "c": 8.13}, "sites": [["Mn", "1a", 0, 0, 0], ["Mn", "2r", 0, 0.5, 0.3017], ["Al", "1d", 0.5, 0, 0.5], ["B", "2s", 0.5, 0, 0.2197], ["B", "2t", 0.5, 0.5, 0.1074]], "relaxed_in": "r²SCAN", "starting_structure": "a guess, made by putting other elements into another crystal's structure, and relaxing or resizing it with learned potentials"}, "ground_state": {"method": "r²SCAN", "program": "dft", "energy_above_hull_meV_per_atom": 0, "magnetic_order": "antiferromagnetic"}, "notes_on_the_results": {"notes": ["The zone's boundary is listed only where a wave doubles the cell. The softest mode there has 79% of its kinetic energy on Mn and 21% on B, and moves the atoms mostly along a. Mn moves furthest.", "The forces are those of its calculated antiferromagnetic order at 0 K."]}, "run_times": {"this_property": ["r²SCAN single point, 84 runs (spin-polarised): from 8 s (16 atoms, 576 k-points) to 5.6 min (32 atoms, 288 k-points) on 16 vCPUs, summing to 3.4 h.", "phonopy, phonon spectrum and thermal properties from given force constants (8 atoms): 2 s on 4 vCPUs (AMD EPYC).", "phonopy, phonon density of states from given force constants (8 atoms): 2 s on 4 vCPUs (AMD EPYC).", "phonopy, phonon dispersion from given force constants (8 atoms): 2 s on 4 vCPUs (AMD EPYC).", "Together these used 55 vCPU-hours."]}}